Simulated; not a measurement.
{"formula": "SrGe2P2", "space_group": "P4_2mc", "property": "band gap", "method": {"name": "HSE06, without phonons or spin–orbit coupling, but for the values that name the coupling", "program": "dft", "known_error": "In our tests on 150 semiconductors to which it gave 1 to 4 eV, HSE06 missed the measured gap by 0.3 eV on average, and was up to about 1 eV too narrow in ionic ones."}, "notes": ["HSE06's band edges were sought on its k-mesh, at points where the ground state's bands lie at or near their edges, and where its own levels pointed to a narrower gap. So a place that symmetry doesn't fix is usually taken from those bands, and is only rough.", "Coordinates of k are in the reciprocal axes of the conventional cell."], "values": {"band_gap_eV": 1.12, "gap_type": "indirect", "valence_top_at": "Γ", "conduction_bottom_at": "near k = (0.33, 0, 0)", "least_direct_gap_eV": 1.23, "least_direct_gap_at": "Γ", "band_gap_with_spin_orbit_eV": 1.12}, "structure": {"cell": {"a": 7.532, "c": 8.321}, "sites": [["Sr", "2a", 0, 0, 0], ["Sr", "2c", 0, 0.5, 0.0297], ["Ge", "4e", 0.1655, 0.5, 0.6195], ["Ge", "4e", 0.3301, 0.5, 0.3674], ["P", "8f", 0.2302, 0.2433, 0.7603]], "relaxed_in": "r²SCAN", "starting_structure": "a guess, made by putting other elements into another crystal's structure, and relaxing or resizing it with learned potentials"}, "ground_state": {"method": "r²SCAN", "program": "dft", "energy_above_hull_meV_per_atom": 21, "band_gap_eV": 0.75, "magnetic_order": "none"}, "notes_on_the_results": {"notes": ["At their nearest, the two edges' k-points lie 0.28 Å⁻¹ apart.", "Spin–orbit coupling doesn't change the gap in r²SCAN on this structure, and so is taken not to change HSE06's."]}, "run_times": {"this_property": ["HSE06 single point with band energies (20 atoms, 32 k-points, bands at 2 k-points): 58 s on 16 vCPUs (AMD EPYC).", "r²SCAN+SOC single point with band energies (20 atoms, 36 k-points, with a search for the band edges over many further k-points): 2.3 min on 16 vCPUs (AMD EPYC).", "Together these used 52 vCPU-minutes.", "Of these, the runs added for a study of the band edges with spin–orbit coupling (methods run: r²SCAN+SOC) used 36 vCPU-minutes.", "A calculation may also rest on runs that weren't added for it."]}}